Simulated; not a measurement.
{"subject": "Diffusion of Cl in place of Ru, with one Ru vacancy, along the Σ3 (112)[1-10] symmetric tilt boundary of RuAl (CsCl type)", "series": ["Vacancies, alone or with a guest, diffusing along the Σ3 (112)[1-10] symmetric tilt boundary of RuAl (CsCl type), in which the moving element changes", "Diffusion of Cl in place of Ru, with one Ru vacancy, along grain boundaries of RuAl (CsCl type), in which the boundary changes"], "method": "Plane-wave PAW r²SCAN, at a cutoff of 450 eV, with no spin–orbit coupling, zero-point energy, tunnelling or entropy. The periodic cell has 176 sites and one defect, 9.9 Å from its images. Its size is fixed, as are the atoms at its second boundary, 13.5 Å away. The perfect crystal's cell has 128 sites, and meshes that are about as dense. The perfect crystal's lowest form was also relaxed in r²SCAN in a cell of 432 sites. That changes its lowest energy by -0.16 eV in r²SCAN, and the segregation energies count from there. PBEsol and RPBE take r²SCAN's change. The perfect crystal's barriers are still the smaller cell's. A learned potential proposed the defect's forms and the hops between them, some of several atoms at once, within about 4.5 Å of the boundary. An optimiser of ours then relaxed on r²SCAN's forces the forms that might be lowest, and the forms and saddles of the lowest routes, aiming at 0.03 eV/Å, on 4 k-points and with a Gaussian smearing of 0.25 eV. Those runs had no spin. It passed by those of the host's hops that the potential, corrected by the case's DFT results, put about 0.3 eV or more under their route's top. Hops in which atoms pass from site to site in a ring round the cell, or that take an antisite about half its width from the rest of the defect, were left out. Each relaxed hop was traced from end to end, in steps that move no atom by more than about 1 Å, so a short one may have no points but its ends and its top. No frequencies were calculated. Each energy is a single point on 24 k-points, with a search for lower electronic states, extrapolated from a smearing of 0.15 eV. There the program solves a few k-points and interpolates to the rest, and the search's trials take a coarser mesh. The other methods are such single points on r²SCAN's deciding structures, on 24 k-points, scaled to their own volume of RuAl: PBEsol (390 eV, lengths × 0.9975) and RPBE (390 eV, lengths × 1.0131). Lengths, charges and moments are r²SCAN's. A route is a chain of hops that carries Cl on without end, at least partly along the named direction, and its migration barrier is its highest point over that defect's lowest form. A guest and its vacancy or extra atom travel together, within about half the cell's width, so routes on which they part are left out. Of the host's atoms only Ru was sent from site to site, so forms and routes with antisites weren't sought, though any that turned up count. They could raise or lower the barrier. Each migration barrier counts from the lowest state in its own cell, so where the boundary binds the mover it can have a higher one than the crystal and still carry more.", "known_errors": "In random cases without a gap, a second search, twice as hard and on another potential, changed the easiest direction's value by 0.03 eV on average (2% of the mean value), and by over 0.1 eV in 4 of 32, and the other direction's by 0.02 eV on average (1% of the mean value), and by over 0.1 eV in 3 of 32. In tests, mostly of metals' grain boundaries, a new search in a cell of about twice the area changed the easiest direction's value by 0.15 eV on average (8% of the mean value), and by over 0.1 eV in 7 of 12, and the other direction's by 0.13 eV on average (6% of the mean value), and by over 0.1 eV in 3 of 11. One ordered boundary or interface at 0 K isn't a real one, which is more disordered and has many routes. ", "lab_check": "Too few measurements could be compared to pass or fail our migration barriers in conducting compounds. The mean error of r²SCAN was 1.56 eV for 3 loosely measured activation energies of guests in films of TiN (205% of their size, with all of ours too high). Such measurements disagree widely, and a film may have open gaps between its grains.", "clean_boundary": {"method": "r²SCAN", "crystal": "CsCl type", "sigma": 3, "disorientation_deg": 60.0, "energy_J_m2": 0.633, "excess_volume_A": 0.14, "work_of_separation_J_m2": 4.86, "roomiest_hole_radius_A": 1.87, "roomiest_hole_radius_in_the_bulk_A": 1.67, "repeat_in_coincidence_cells": 1, "found_by": "A search of 1,492 trials on interatomic potentials, ranked by the learned PET-MAD, varied the grains' slide, the boundary's number of atoms and its repeat, at the crystal's composition. r²SCAN relaxed the lowest candidates, and this is the lowest of those that ended soundly, or the simplest that ties with it."}, "doubts": ["Some of these results are doubtful; see the notes after them."], "in_the_perfect_crystal": [{"defect": "Cl in place of Ru, with one Ru vacancy", "searched": {"PET-MAD": {"starts": 20, "forms": 4, "paths": 20}, "r²SCAN": {"forms": 3, "paths": 2, "further_tops_looked_at": 4}}, "forms": [{"form": "A", "Cl": {"neighbours_A": {"Al": [2.37, 2.54, 2.73, 2.73, 2.88, 2.89, 3.05], "Ru": [2.57, 2.59]}, "next_atom_beyond_those_A": 3.19, "Voronoi_volume_A3": 15.6, "from_the_nearest_Ru_site_A": 0.54, "Bader_charge_e": -0.94, "moment_muB": 0.02}, "emptiest_Ru_site_before_it_was_emptied": {"neighbours_A": {"Al": [2.58, 2.58, 2.58, 2.58, 2.58, 2.58, 2.58, 2.58], "Ru": [2.98, 2.98, 2.98, 2.98, 2.98, 2.98]}, "next_atom_beyond_those_A": 4.22, "Voronoi_volume_A3": 13.3}, "nearest_atom_to_that_site_now_A": 2.58, "Cl_to_that_A": 2.86, "over_the_lowest_form_eV": {"r²SCAN": 0.0}}, {"form": "B", "Cl": {"neighbours_A": {"Al": [2.41, 2.47, 2.79, 2.79, 2.83, 2.83], "Ru": [2.56, 2.57, 2.98]}, "next_atom_beyond_those_A": 3.1, "Voronoi_volume_A3": 15.0, "from_the_nearest_Ru_site_A": 0.54, "Bader_charge_e": -0.9}, "emptiest_Ru_site_before_it_was_emptied": {"neighbours_A": {"Al": [2.58, 2.58, 2.58, 2.58, 2.58, 2.58, 2.58, 2.58], "Ru": [2.98, 2.98, 2.98, 2.98, 2.98, 2.98]}, "next_atom_beyond_those_A": 4.22, "Voronoi_volume_A3": 13.3}, "nearest_atom_to_that_site_now_A": 2.5, "Cl_to_that_A": 4.76, "over_the_lowest_form_eV": {"r²SCAN": 0.45}}], "main_hops": [{"hop": 1, "between_forms": ["A", "A"], "atoms_that_move_A": [["Cl", 2.64]], "Cl_at_the_top": {"neighbours_A": {"Al": [2.37, 2.38, 2.38, 2.38]}, "next_atom_beyond_those_A": 3.34, "Voronoi_volume_A3": 18.3, "Bader_charge_e": -1.06}, "top_over_its_two_ends_eV": {"r²SCAN": [0.54, 0.54]}, "top_over_the_lowest_form_eV": {"r²SCAN": 0.54}}, {"hop": 2, "between_forms": ["B", "A"], "atoms_that_move_A": [["Ru", 2.97], ["Cl", 0.98]], "Cl_at_the_top": {"neighbours_A": {"Al": [2.38, 2.51, 2.73, 2.79, 2.84, 2.84], "Ru": [2.51, 2.62, 2.85]}, "next_atom_beyond_those_A": 3.1, "Voronoi_volume_A3": 15.1, "Bader_charge_e": -0.91}, "top_over_its_two_ends_eV": {"r²SCAN": [1.84, 2.29]}, "top_over_the_lowest_form_eV": {"r²SCAN": 2.29}}], "lowest_route_in_any_direction": {"hops_in_a_repeat": 6, "repeat_A": 2.98, "highest_hop": 2, "migration_barrier_eV": {"r²SCAN": 2.29, "PBEsol": 2.36, "RPBE": 2.15}}}], "at_the_boundary": [{"defect": "Cl in place of Ru, with one Ru vacancy", "searched": {"PET-MAD": {"starts": 76, "forms": 75, "paths": 476}, "r²SCAN": {"forms": 21, "paths": 20, "further_tops_looked_at": 25}}, "forms": [{"form": "A", "Cl": {"height_A": 0.01, "neighbours_A": {"Ru": [2.57, 2.58], "Al": [2.62, 2.62, 2.73, 2.73]}, "next_atom_beyond_those_A": 3.2, "Voronoi_volume_A3": 18.4, "from_the_nearest_Ru_site_A": 1.27, "Bader_charge_e": -0.89}, "emptiest_Ru_site_before_it_was_emptied": {"height_A": 1.26, "neighbours_A": {"Ru": [2.51, 2.94, 2.94, 2.97, 2.97, 3.0], "Al": [2.57, 2.61, 2.61, 2.61, 2.64, 2.64, 2.65]}, "next_atom_beyond_those_A": 3.66, "Voronoi_volume_A3": 13.6}, "nearest_atom_to_that_site_now_A": 1.29, "Cl_to_that_A": 1.29, "over_the_lowest_form_eV": {"r²SCAN": 0.0}}, {"form": "B", "Cl": {"height_A": 1.02, "neighbours_A": {"Ru": [2.39, 2.39, 2.56, 2.56], "Al": [2.71, 2.77, 2.77]}, "next_atom_beyond_those_A": 3.25, "Voronoi_volume_A3": 16.7, "from_the_nearest_Ru_site_A": 1.43, "Bader_charge_e": -0.66, "moment_muB": 0.0}, "antisites": ["Al on Ru, 5.2 Å from the empty site"], "atoms_between_sites": ["Cl"], "element_of_the_empty_site": "Ru", "emptiest_Ru_site_before_it_was_emptied": {"height_A": 1.26, "neighbours_A": {"Ru": [2.51, 2.94, 2.94, 2.97, 2.97, 3.0], "Al": [2.57, 2.61, 2.61, 2.61, 2.64, 2.64, 2.65]}, "next_atom_beyond_those_A": 3.66, "Voronoi_volume_A3": 13.6}, "nearest_atom_to_that_site_now_A": 0.03, "Cl_to_that_A": 3.76, "host_atoms_well_off_their_sites": 1, "over_the_lowest_form_eV": {"r²SCAN": 0.89}}, {"form": "C", "Cl": {"height_A": 1.08, "neighbours_A": {"Ru": [2.37, 2.5, 2.58], "Al": [2.41, 2.69, 2.76, 2.78, 2.97]}, "next_atom_beyond_those_A": 3.1, "Voronoi_volume_A3": 14.9, "from_the_nearest_Ru_site_A": 0.6, "Bader_charge_e": -0.84, "moment_muB": 0.0}, "emptiest_Ru_site_before_it_was_emptied": {"height_A": 3.74, "neighbours_A": {"Al": [2.53, 2.57, 2.57, 2.57, 2.57, 2.58, 2.58, 2.59], "Ru": [2.96, 2.96, 2.98, 3.0, 3.04, 3.04]}, "next_atom_beyond_those_A": 4.19, "Voronoi_volume_A3": 13.2}, "nearest_atom_to_that_site_now_A": 2.16, "Cl_to_that_A": 4.82, "over_the_lowest_form_eV": {"r²SCAN": 0.98}}, {"form": "D", "Cl": {"height_A": 1.01, "neighbours_A": {"Ru": [2.33, 2.49, 2.6], "Al": [2.38, 2.58, 2.76, 2.82]}, "next_atom_beyond_those_A": 3.03, "Voronoi_volume_A3": 14.9, "from_the_nearest_Ru_site_A": 0.62, "Bader_charge_e": -0.85, "moment_muB": 0.0}, "emptiest_Ru_site_before_it_was_emptied": {"height_A": 3.74, "neighbours_A": {"Al": [2.53, 2.57, 2.57, 2.57, 2.57, 2.58, 2.58, 2.59], "Ru": [2.96, 2.96, 2.98, 3.0, 3.04, 3.04]}, "next_atom_beyond_those_A": 4.19, "Voronoi_volume_A3": 13.2}, "nearest_atom_to_that_site_now_A": 2.37, "Cl_to_that_A": 4.43, "over_the_lowest_form_eV": {"r²SCAN": 1.23}}, {"form": "E", "Cl": {"height_A": 0.48, "neighbours_A": {"Al": [2.42, 2.49, 2.55, 2.57]}, "next_atom_beyond_those_A": 2.99, "Voronoi_volume_A3": 16.7, "from_the_nearest_Ru_site_A": 0.61, "Bader_charge_e": -1.07, "moment_muB": 0.0}, "emptiest_Ru_site_before_it_was_emptied": {"height_A": 2.46, "neighbours_A": {"Al": [2.54, 2.54, 2.56, 2.58, 2.59, 2.6, 2.6, 2.62], "Ru": [2.97, 2.97, 2.99, 3.04, 3.04, 3.07]}, "next_atom_beyond_those_A": 4.13, "Voronoi_volume_A3": 13.3}, "nearest_atom_to_that_site_now_A": 2.46, "Cl_to_that_A": 2.46, "over_the_lowest_form_eV": {"r²SCAN": 1.26}}, {"form": "F", "Cl": {"height_A": 0.4, "neighbours_A": {"Ru": [2.32, 2.33], "Al": [2.49, 2.54, 2.56]}, "next_atom_beyond_those_A": 3.15, "Voronoi_volume_A3": 17.4, "from_the_nearest_Ru_site_A": 1.25, "Bader_charge_e": -0.85}, "antisites": ["Al on Ru, 5.2 Å from the empty site", "Ru on Al, 2.6 Å from the empty site"], "atoms_between_sites": ["Cl"], "element_of_the_empty_site": "Ru", "emptiest_Ru_site_before_it_was_emptied": {"height_A": 1.26, "neighbours_A": {"Ru": [2.51, 2.94, 2.94, 2.97, 2.97, 3.0], "Al": [2.57, 2.61, 2.61, 2.61, 2.64, 2.64, 2.65]}, "next_atom_beyond_those_A": 3.66, "Voronoi_volume_A3": 13.6}, "nearest_atom_to_that_site_now_A": 0.34, "Cl_to_that_A": 4.28, "host_atoms_well_off_their_sites": 2, "over_the_lowest_form_eV": {"r²SCAN": 1.28}}, {"form": "G", "Cl": {"height_A": 0.02, "neighbours_A": {"Ru": [2.41, 2.43], "Al": [2.47, 2.49, 2.61, 2.79, 2.81, 2.96]}, "next_atom_beyond_those_A": 3.24, "Voronoi_volume_A3": 15.2, "from_the_nearest_Ru_site_A": 0.71, "Bader_charge_e": -0.93}, "emptiest_Ru_site_before_it_was_emptied": {"height_A": 1.26, "neighbours_A": {"Ru": [2.51, 2.94, 2.94, 2.97, 2.97, 3.0], "Al": [2.57, 2.61, 2.61, 2.61, 2.64, 2.64, 2.65]}, "next_atom_beyond_those_A": 3.66, "Voronoi_volume_A3": 13.6}, "nearest_atom_to_that_site_now_A": 2.43, "Cl_to_that_A": 4.84, "over_the_lowest_form_eV": {"r²SCAN": 1.36}}], "main_hops": [{"hop": 1, "between_forms": ["F", "one that isn't listed"], "atoms_that_move_A": [["Ru", 3.0], ["Al", 2.78]], "Ru_at_the_top": {"height_A": 1.32, "neighbours_A": {"Cl": [2.34], "Ru": [2.48, 2.61, 2.82], "Al": [2.59, 2.6, 2.62]}, "next_atom_beyond_those_A": 3.14, "Voronoi_volume_A3": 15.5, "Bader_charge_e": -0.76}, "top_over_the_lowest_form_eV": {"r²SCAN": 2.84}}, {"hop": 2, "between_forms": ["B", "F"], "atoms_that_move_A": [["Ru", 2.87], ["Cl", 1.25]], "Cl_at_the_top": {"height_A": 1.07, "neighbours_A": {"Ru": [2.32, 2.35, 2.64, 2.88], "Al": [2.5, 2.75, 2.85, 2.86, 2.92]}, "next_atom_beyond_those_A": 3.05, "Voronoi_volume_A3": 14.6, "Bader_charge_e": -0.79}, "top_over_its_two_ends_eV": {"r²SCAN": [1.96, 1.56]}, "top_over_the_lowest_form_eV": {"r²SCAN": 2.84}}, {"hop": 3, "between_forms": ["G", "E"], "atoms_that_move_A": [["Ru", 2.97], ["Cl", 1.02]], "Cl_at_the_top": {"height_A": 0.02, "neighbours_A": {"Ru": [2.41, 2.45], "Al": [2.46, 2.48, 2.69, 2.78, 2.82, 2.84]}, "next_atom_beyond_those_A": 3.3, "Voronoi_volume_A3": 15.3, "Bader_charge_e": -0.97}, "top_over_its_two_ends_eV": {"r²SCAN": [1.57, 1.67]}, "top_over_the_lowest_form_eV": {"r²SCAN": 2.93}}, {"hop": 4, "between_forms": ["one that isn't listed", "one that isn't listed"], "atoms_that_move_A": [["Ru", 3.03]], "Ru_at_the_top": {"height_A": 1.26, "neighbours_A": {"Al": [2.38, 2.39, 2.4, 2.4]}, "next_atom_beyond_those_A": 3.22, "Voronoi_volume_A3": 18.2, "Bader_charge_e": -1.71}, "top_over_the_lowest_form_eV": {"r²SCAN": 3.13}}, {"hop": 5, "between_forms": ["D", "C"], "atoms_that_move_A": [["Ru", 2.94], ["Ru", 2.91]], "Ru_at_the_top": {"height_A": 4.35, "neighbours_A": {"Al": [2.38, 2.39, 2.39, 2.39]}, "next_atom_beyond_those_A": 3.2, "Voronoi_volume_A3": 17.4, "Bader_charge_e": -1.57}, "top_over_its_two_ends_eV": {"r²SCAN": [1.93, 2.17]}, "top_over_the_lowest_form_eV": {"r²SCAN": 3.15}}], "lowest_route_along_[1-10]": {"hops_in_a_repeat": 8, "repeat_A": {"[1-10]": 4.22, "[11-1]": 0.0}, "highest_hop": 3, "migration_barrier_eV": {"r²SCAN": 2.93, "PBEsol": 2.98, "RPBE": 2.79}}, "lowest_route_along_[11-1]": {"hops_in_a_repeat": 15, "repeat_A": {"[1-10]": 0.0, "[11-1]": 5.17}, "highest_hop": 5, "migration_barrier_eV": {"r²SCAN": 3.15, "PBEsol": 3.28, "RPBE": 3.04}}}], "result": {"in the perfect crystal": {"migration_barrier_eV": {"r²SCAN": 2.29, "PBEsol": 2.36, "RPBE": 2.15}}, "along [1-10]": {"migration_barrier_eV": {"r²SCAN": 2.93, "PBEsol": 2.98, "RPBE": 2.79}}, "along [11-1]": {"migration_barrier_eV": {"r²SCAN": 3.15, "PBEsol": 3.28, "RPBE": 3.04}}, "segregation_energy_eV_negative_if_bound": {"r²SCAN": -1.52, "PBEsol": -1.58, "RPBE": -1.5}, "easiest_top_over_the_lowest_state_in_the_perfect_crystal_eV": {"r²SCAN": 1.41, "PBEsol": 1.4, "RPBE": 1.29}, "easiest_direction_less_the_perfect_crystal_eV": {"r²SCAN": 0.64, "PBEsol": 0.62, "RPBE": 0.64}, "agreement": "The methods agree on the sign. In r²SCAN, PBEsol and RPBE the migration barrier is higher along the boundary. They span 0.02 eV, or 3% of the largest.", "with_the_segregation_energy_counted": {"about": "That difference plus the segregation energy is the change in the activation energy of the flux that this defect carries, while it's dilute and in equilibrium with the perfect crystal. A strongly bound one soon fills its sites, and then gains less. Another defect may carry more.", "easiest_direction_less_the_perfect_crystal_eV": {"r²SCAN": -0.88, "PBEsol": -0.96, "RPBE": -0.86}, "agreement": "The methods agree on the sign. In r²SCAN, PBEsol and RPBE that flux has a lower activation energy along the boundary. They span 0.10 eV, or 10% of the largest."}, "log10_rates": {"about": "The common logarithm of (kT/h) exp(−E/kT), per second, with that migration barrier as E. The prefactor is assumed, and entropies and correlation are left out, so it may be off by a few powers of ten. It's for a defect that is already there.", "at_100_C": {"easiest direction": {"r²SCAN": -26.7, "PBEsol": -27.4, "RPBE": -24.8, "spread": 2.6}, "perfect crystal": {"r²SCAN": -18.0, "PBEsol": -19.0, "RPBE": -16.1, "spread": 2.9}}, "at_400_C": {"easiest direction": {"r²SCAN": -8.8, "PBEsol": -9.2, "RPBE": -7.7, "spread": 1.5}, "perfect crystal": {"r²SCAN": -4.0, "PBEsol": -4.5, "RPBE": -2.9, "spread": 1.6}}}}, "structures": {"of": "Cl in place of Ru, with one Ru vacancy, at the boundary, relaxed in r²SCAN", "cell_A": [[8.4373, 5.1668, 0.0], [-8.4373, 5.1668, 0.0], [0.0, 0.0, 27.0687]], "boundary_at_z_A": 13.53, "symbols": "Al Al Al Al Al Al Al Al Al Al Al Al Ru Ru Ru Ru Ru Ru Ru Ru Ru Ru Ru Ru Al Al Al Al Al Al Al Al Al Al Al Al Al Al Al Al Al Al Al Al Al Al Al Al Al Al Al Al Al Al Al Al Al Al Al Al Al Al Al Al Al Al Al Al Al Al Al Al Al Al Al Al Al Al Al Al Al Al Al Al Al Al Al Al Al Al Al Al Al Al Al Al Al Al Al Al Ru Ru Ru Ru Ru Ru Ru Ru Ru Ru Ru Ru Ru Ru Ru Ru Ru Ru Ru Ru Ru Ru Ru Ru Ru Ru Ru Ru Ru Ru Ru Ru Ru Ru Ru Ru Ru Ru Ru Ru Ru Ru Ru Ru Ru Ru Ru Ru Ru Ru Ru Ru Ru Ru Ru Ru Ru Ru Ru Ru Ru Ru Ru Ru Ru Ru Ru Ru Ru Ru Ru Ru Ru Ru Cl", "lowest_form_A": [[-3.16, 6.12, 0.0], [-1.06, 7.74, 1.36], [-1.06, 7.74, 25.71], [1.06, 0.95, 0.0], [3.16, 2.57, 1.36], [3.16, 2.57, 25.71], [1.06, 6.12, 0.0], [3.16, 7.74, 1.36], [3.16, 7.74, 25.71], [5.27, 6.12, 0.0], [7.38, 7.74, 1.36], [7.38, 7.74, 25.71], [-3.16, 8.68, 0.0], [-1.06, 10.3, 1.26], [-1.06, 10.3, 25.81], [1.06, 3.52, 0.0], [3.16, 5.14, 1.26], [3.16, 5.14, 25.81], [1.06, 8.68, 0.0], [3.16, 10.3, 1.26], [3.16, 10.3, 25.81], [5.27, 8.68, 0.0], [7.38, 10.3, 1.26], [7.38, 10.3, 25.81], [-3.16, 9.43, 2.52], [-1.06, 6.04, 3.74], [-3.16, 7.74, 4.92], [-1.06, 9.49, 6.16], [-3.16, 6.01, 7.36], [-1.05, 7.77, 8.6], [-3.16, 9.48, 9.78], [-1.02, 6.08, 10.99], [-3.16, 7.81, 12.15], [-1.04, 9.41, 13.53], [-3.16, 7.79, 14.92], [-1.02, 6.07, 16.08], [-3.16, 9.47, 17.29], [-1.05, 7.76, 18.46], [-3.16, 6.01, 19.71], [-1.06, 9.49, 20.9], [-3.16, 7.74, 22.15], [-1.06, 6.04, 23.33], [-3.16, 9.43, 24.55], [1.05, 4.27, 2.52], [3.16, 0.87, 3.74], [1.05, 2.57, 4.92], [3.16, 4.32, 6.16], [1.06, 0.85, 7.36], [3.16, 2.6, 8.6], [1.07, 4.31, 9.78], [3.13, 0.91, 10.99], [1.08, 2.59, 12.18], [3.15, 4.24, 13.53], [1.08, 2.59, 14.89], [3.13, 0.91, 16.08], [1.07, 4.31, 17.29], [3.16, 2.6, 18.46], [1.06, 0.85, 19.71], [3.16, 4.32, 20.9], [1.05, 2.57, 22.15], [3.16, 0.87, 23.33], [1.05, 4.27, 24.55], [1.05, 9.43, 2.52], [3.16, 6.04, 3.74], [1.05, 7.74, 4.92], [3.16, 9.49, 6.17], [1.05, 6.02, 7.36], [3.17, 7.77, 8.6], [1.04, 9.48, 9.78], [3.17, 6.06, 11.01], [1.02, 7.76, 12.18], [2.98, 9.34, 13.54], [1.02, 7.76, 14.89], [3.17, 6.06, 16.05], [1.04, 9.48, 17.29], [3.17, 7.77, 18.47], [1.05, 6.01, 19.71], [3.16, 9.49, 20.9], [1.05, 7.74, 22.15], [3.16, 6.04, 23.32], [1.05, 9.43, 24.55], [5.27, 9.43, 2.52], [7.38, 6.04, 3.74], [5.27, 7.74, 4.92], [7.38, 9.49, 6.17], [5.27, 6.02, 7.36], [7.38, 7.77, 8.6], [5.27, 9.46, 9.81], [7.37, 6.06, 11.01], [5.27, 7.72, 12.16], [7.56, 9.34, 13.53], [5.27, 7.71, 14.91], [7.37, 6.06, 16.05], [5.27, 9.46, 17.26], [7.37, 7.77, 18.47], [5.27, 6.01, 19.71], [7.38, 9.49, 20.9], [5.27, 7.73, 22.15], [7.38, 6.04, 23.33], [5.27, 9.43, 24.55], [-3.16, 6.84, 2.45], [-1.05, 8.62, 3.73], [-3.16, 10.33, 4.93], [-1.06, 6.91, 6.16], [-3.16, 8.6, 7.36], [-1.06, 5.18, 8.61], [-3.16, 6.88, 9.8], [-1.07, 8.65, 11.06], [-1.0, 6.84, 13.53], [-1.07, 8.65, 16.01], [-3.17, 6.88, 17.27], [-1.06, 5.17, 18.46], [-3.17, 8.6, 19.71], [-1.06, 6.9, 20.91], [-3.17, 10.32, 22.14], [-1.05, 8.62, 23.34], [-3.17, 6.84, 24.62], [1.05, 1.68, 2.46], [3.16, 3.45, 3.73], [1.05, 5.16, 4.93], [3.16, 1.74, 6.16], [1.06, 3.43, 7.36], [3.17, 0.01, 8.61], [1.04, 1.73, 9.78], [3.18, 3.48, 11.06], [1.04, 0.04, 12.24], [3.1, 1.68, 13.53], [1.04, 0.04, 14.83], [3.18, 3.48, 16.01], [1.04, 1.73, 17.28], [3.17, 0.01, 18.46], [1.05, 3.43, 19.71], [3.16, 1.74, 20.91], [1.05, 5.16, 22.14], [3.16, 3.45, 23.34], [1.05, 1.68, 24.62], [1.05, 6.85, 2.45], [3.16, 8.62, 3.74], [1.05, 10.33, 4.93], [3.16, 6.91, 6.16], [1.05, 8.6, 7.36], [3.16, 5.18, 8.59], [1.07, 6.9, 9.78], [3.15, 8.65, 11.07], [1.07, 5.2, 12.24], [3.19, 6.86, 13.53], [1.07, 5.2, 14.82], [3.15, 8.65, 15.99], [1.06, 6.9, 17.28], [3.16, 5.18, 18.48], [1.05, 8.6, 19.71], [3.16, 6.9, 20.9], [1.05, 10.33, 22.14], [3.16, 8.62, 23.33], [1.05, 6.84, 24.62], [5.27, 6.84, 2.46], [7.38, 8.62, 3.74], [5.27, 10.33, 4.93], [7.38, 6.91, 6.16], [5.27, 8.61, 7.36], [7.38, 5.18, 8.59], [5.27, 6.9, 9.78], [7.4, 8.65, 11.07], [5.27, 5.19, 12.27], [7.36, 6.86, 13.53], [5.27, 5.18, 14.8], [7.4, 8.64, 15.99], [5.27, 6.89, 17.28], [7.38, 5.18, 18.48], [5.27, 8.6, 19.71], [7.38, 6.9, 20.91], [5.27, 10.32, 22.14], [7.38, 8.62, 23.33], [5.27, 6.84, 24.61], [-3.17, 5.45, 13.52]], "top_of_the_easiest_route_A": [[-3.16, 6.12, 0.0], [-1.06, 7.74, 1.36], [-1.06, 7.74, 25.71], [1.06, 0.95, 0.0], [3.16, 2.57, 1.36], [3.16, 2.57, 25.71], [1.06, 6.12, 0.0], [3.16, 7.74, 1.36], [3.16, 7.74, 25.71], [5.27, 6.12, 0.0], [7.38, 7.74, 1.36], [7.38, 7.74, 25.71], [-3.16, 8.68, 0.0], [-1.06, 10.3, 1.26], [-1.06, 10.3, 25.81], [1.06, 3.52, 0.0], [3.16, 5.14, 1.26], [3.16, 5.14, 25.81], [1.06, 8.68, 0.0], [3.16, 10.3, 1.26], [3.16, 10.3, 25.81], [5.27, 8.68, 0.0], [7.38, 10.3, 1.26], [7.38, 10.3, 25.81], [-3.16, 9.44, 2.51], [-1.06, 6.05, 3.74], [-3.17, 7.74, 4.88], [-1.04, 9.51, 6.17], [-3.17, 6.03, 7.38], [-1.09, 7.81, 8.6], [-3.28, 9.49, 9.58], [-1.07, 6.08, 10.88], [-3.31, 7.55, 12.28], [-0.96, 9.41, 13.77], [-3.24, 7.8, 15.0], [-1.09, 5.99, 16.18], [-3.2, 9.49, 17.22], [-1.05, 7.72, 18.54], [-3.16, 6.01, 19.73], [-1.06, 9.47, 20.91], [-3.17, 7.74, 22.15], [-1.06, 6.03, 23.34], [-3.16, 9.43, 24.56], [1.05, 4.27, 2.5], [3.16, 0.88, 3.74], [1.05, 2.58, 4.92], [3.16, 4.34, 6.14], [1.06, 0.87, 7.36], [3.19, 2.64, 8.58], [1.05, 4.33, 9.79], [3.14, 0.89, 11.03], [1.09, 2.65, 12.16], [3.14, 4.25, 13.54], [1.03, 2.57, 14.89], [3.16, 0.91, 16.09], [1.03, 4.29, 17.3], [3.15, 2.6, 18.46], [1.05, 0.84, 19.71], [3.16, 4.32, 20.91], [1.05, 2.56, 22.16], [3.16, 0.87, 23.33], [1.05, 4.26, 24.56], [1.06, 9.44, 2.51], [3.16, 6.05, 3.74], [1.05, 7.76, 4.93], [3.16, 9.5, 6.17], [1.04, 6.05, 7.31], [3.19, 7.81, 8.6], [1.07, 9.52, 9.81], [3.18, 6.07, 10.99], [1.16, 7.9, 12.04], [3.09, 9.41, 13.54], [1.2, 7.83, 15.02], [3.2, 6.05, 16.04], [1.1, 9.46, 17.32], [3.17, 7.76, 18.47], [1.06, 6.01, 19.73], [3.17, 9.48, 20.92], [1.06, 7.73, 22.16], [3.16, 6.04, 23.33], [1.05, 9.43, 24.56], [5.27, 9.44, 2.52], [7.38, 6.05, 3.74], [5.28, 7.74, 4.9], [7.39, 9.5, 6.14], [5.27, 6.03, 7.33], [7.4, 7.81, 8.59], [5.29, 9.48, 9.71], [7.53, 6.31, 10.93], [5.29, 7.42, 12.21], [7.39, 9.23, 13.58], [5.28, 7.73, 14.87], [7.36, 6.04, 16.05], [5.3, 9.46, 17.3], [7.37, 7.74, 18.47], [5.27, 6.01, 19.7], [7.38, 9.47, 20.94], [5.28, 7.73, 22.16], [7.38, 6.04, 23.33], [5.27, 9.43, 24.56], [-3.17, 6.85, 2.45], [-1.05, 8.63, 3.73], [-3.16, 10.34, 4.91], [-1.07, 6.92, 6.15], [-3.16, 8.6, 7.3], [-1.04, 5.21, 8.56], [-1.97, 9.46, 11.59], [-3.16, 5.03, 12.25], [-3.18, 5.21, 14.74], [-1.04, 8.6, 16.12], [-3.16, 6.89, 17.3], [-1.05, 5.14, 18.53], [-3.17, 8.6, 19.7], [-1.06, 6.89, 20.93], [-3.16, 10.32, 22.14], [-1.06, 8.61, 23.34], [-3.17, 6.84, 24.62], [1.05, 1.68, 2.45], [3.16, 3.46, 3.72], [1.05, 5.18, 4.9], [3.16, 1.75, 6.15], [1.06, 3.46, 7.35], [3.17, 0.04, 8.6], [1.12, 1.78, 9.77], [3.22, 3.51, 11.08], [0.99, 0.04, 12.25], [3.11, 1.66, 13.56], [1.06, -0.0, 14.89], [3.1, 3.49, 16.01], [1.04, 1.71, 17.29], [3.18, 0.0, 18.5], [1.05, 3.42, 19.72], [3.16, 1.73, 20.91], [1.05, 5.15, 22.15], [3.16, 3.45, 23.34], [1.05, 1.68, 24.62], [1.05, 6.85, 2.45], [3.16, 8.63, 3.74], [1.06, 10.34, 4.92], [3.17, 6.92, 6.15], [1.05, 8.62, 7.4], [3.12, 5.23, 8.56], [1.06, 6.93, 9.76], [3.26, 8.65, 11.07], [1.07, 5.26, 12.19], [3.11, 6.85, 13.52], [1.08, 5.2, 14.85], [3.24, 8.66, 16.03], [1.05, 6.88, 17.29], [3.16, 5.17, 18.48], [1.06, 8.59, 19.73], [3.17, 6.9, 20.91], [1.05, 10.32, 22.14], [3.16, 8.62, 23.34], [1.05, 6.84, 24.62], [5.27, 6.85, 2.45], [7.38, 8.62, 3.73], [5.27, 10.34, 4.93], [7.39, 6.91, 6.16], [5.28, 8.61, 7.34], [7.38, 5.21, 8.63], [5.32, 6.86, 9.78], [7.33, 8.74, 11.11], [5.28, 1.77, 9.86], [7.41, 6.74, 13.51], [5.29, 5.18, 14.66], [7.36, 8.63, 15.99], [5.28, 6.87, 17.26], [7.37, 5.15, 18.47], [5.27, 8.59, 19.71], [7.38, 6.88, 20.9], [5.27, 10.32, 22.16], [7.38, 8.61, 23.34], [5.27, 6.84, 24.62], [-0.38, 6.66, 13.51]]}, "notes_on_the_results": {"doubts": ["For Cl in place of Ru, with one Ru vacancy, at the boundary: its route along [1-10] passes a form with an atom on another element's site, and such routes weren't sought systematically.", "For Cl in place of Ru, with one Ru vacancy, at the boundary: its route along [11-1] passes a form with an atom on another element's site, and such routes weren't sought systematically."]}, "run_times": ["search for forms and paths on the learned potential PET-MAD (175 atoms): 5,198 s on 16 vCPUs (AMD EPYC).", "r²SCAN relaxations of forms, paths and saddles in the DFT code, 65 runs (127 to 175 atoms): 220 to 7,060 s each on 8 vCPUs (AMD EPYC, AMD EPYC 9755, Intel Xeon, Intel Xeon 6975P-C).", "search for forms and paths on the learned potential PET-MAD, 17 runs (127 to 175 atoms): 4 to 1,571 s each on 8 vCPUs (AMD EPYC, Intel Xeon).", "r²SCAN single point, with a search for lower electronic states, in the DFT code, 17 runs (127 to 432 atoms): 32 to 194 s each on one H100.", "PBEsol stresses of the perfect crystal, for its lattice, in the DFT code (2 atoms): 5 s on 16 vCPUs (AMD EPYC).", "PBEsol single point, with a search for lower electronic states, in the DFT code, 7 runs (127 to 176 atoms): 20 to 31 s each on one H100.", "RPBE stresses of the perfect crystal, for its lattice, in the DFT code (2 atoms): 5 s on 16 vCPUs (AMD EPYC).", "RPBE single point, with a search for lower electronic states, in the DFT code, 5 runs (175 to 176 atoms): 22 to 28 s each on one H100.", "r²SCAN single point, with a search for lower electronic states, in the DFT code, 2 runs (128 to 176 atoms): 28 to 91 s each on one H200.", "r²SCAN single point, with a search for lower electronic states, in the DFT code, 2 runs (127 atoms): 343 to 579 s each on 16 vCPUs (Intel Xeon).", "PBEsol single point, with a search for lower electronic states, in the DFT code (127 atoms): 131 s on 16 vCPUs (AMD EPYC).", "RPBE single point, with a search for lower electronic states, in the DFT code, 2 runs (127 atoms): 155 to 163 s each on 16 vCPUs (AMD EPYC, Intel Xeon).", "RPBE single point, with a search for lower electronic states, in the DFT code (128 atoms): 21 s on one H200.", "r²SCAN relaxation (127 atoms): 116 s on 8 vCPUs (Intel Xeon).", "r²SCAN relaxation (431 atoms): 17 s on one H100."]}